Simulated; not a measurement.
{"material": "amorphous Ge₂₁As₉Te₄₇.₆Se₂₂.₄", "family": "chalcogenide glasses", "design": {"Ge": 21, "As": 9, "Sb": 0, "Si": 0, "Ga": 0, "chalcogens": {"Te": 68, "Se": 32}}, "nominal_atomic_percent": {"Ge": 21, "As": 9, "Te": 47.6, "Se": 22.4}, "method": "One small cell of this glass, which a learned potential quenched from the melt. r²SCAN-D3 in the DFT code relaxed the atoms without spin, in a cell whose volume the potential had set, and HSE06 was run on the result. A gap lies between a cell's highest filled and lowest empty levels at Γ. The gap without tail states leaves about four orbitals per hundred atoms out of each band. The formation energy is from the elements' crystals, with no correction. The quench is many orders of magnitude faster than any real melt's, and the glass has no hydrogen or pores, so a deposited film may be denser or lighter. This composition may crystallise or unmix when it is really melted. In tests r²SCAN-D3 lowered the potential's resting cells by 20 to 75 meV/atom, so the potential's structures are approximate.", "check_against_measurements": "None of these values has been checked against measurements.", "atoms_in_the_cell": {"As": 8, "Ge": 17, "Se": 18, "Te": 39}, "shows_crystalline_order": false, "formation_energy_ev_per_atom": 0.017, "r2scan_gap_ev": 0.454, "r2scan_gap_without_tail_states_ev": 1.046, "hse06_gap_ev": 0.768, "hse06_gap_without_tail_states_ev": 1.442, "relaxation": {"converged": true, "steps": 19, "energy_change_ev": -2.01, "largest_force_left_ev_per_angstrom": 0.055}, "structure_from_the_learned_potential": {"cubic_cell_side_angstrom": 14.053, "positions_angstrom": {"As": [[13.67, 11.402, 0.826], [1.765, 0.927, 5.035], [8.718, 5.5, 11.182], [13.037, 9.83, 7.459], [11.454, 12.399, 1.481], [11.895, 4.331, 10.053], [8.211, 7.12, 2.123], [9.625, 4.576, 9.033]], "Ge": [[8.88, 13.177, 13.512], [4.858, 5.013, 13.054], [0.016, 5.824, 12.83], [1.418, 12.616, 8.045], [4.132, 4.683, 9.17], [1.231, 3.837, 11.676], [1.787, 3.727, 1.059], [7.897, 1.966, 0.652], [10.896, 5.59, 3.694], [7.259, 10.646, 8.586], [13.071, 9.102, 12.687], [4.627, 2.115, 2.706], [4.359, 12.629, 10.193], [8.555, 2.533, 4.558], [12.091, 6.506, 6.979], [4.774, 6.976, 0.817], [9.33, 10.02, 11.066]], "Se": [[3.153, 3.074, 13.105], [9.951, 6.776, 8.076], [0.854, 7.87, 11.834], [13.948, 11.195, 9.223], [12.94, 9.097, 1.017], [2.45, 13.954, 9.709], [2.832, 3.608, 3.198], [5.807, 12.561, 8.293], [13.498, 11.427, 12.47], [13.688, 7.638, 8.313], [10.366, 6.196, 1.438], [6.18, 3.491, 1.56], [7.096, 9.301, 10.567], [1.314, 6.03, 0.858], [0.2, 0.079, 6.665], [7.413, 13.708, 1.255], [11.091, 0.008, 13.813], [4.653, 5.668, 7.047]], "Te": [[11.059, 8.081, 11.354], [4.178, 6.535, 10.981], [3.544, 10.3, 11.028], [8.609, 5.114, 4.975], [5.846, 2.736, 9.34], [9.217, 10.625, 13.65], [6.975, 3.554, 11.802], [12.789, 3.741, 3.924], [10.746, 4.388, 12.438], [9.935, 2.269, 2.341], [2.803, 7.71, 4.145], [2.682, 12.856, 3.675], [5.416, 13.981, 12.171], [0.605, 10.124, 5.36], [9.044, 12.967, 5.233], [9.162, 8.857, 5.55], [3.093, 9.056, 0.882], [9.858, 1.242, 6.452], [8.755, 9.608, 2.908], [7.116, 7.667, 13.838], [5.238, 6.613, 3.385], [12.652, 3.965, 6.698], [2.265, 5.929, 6.199], [6.591, 9.188, 6.51], [9.752, 11.422, 8.884], [13.805, 1.692, 12.139], [1.689, 3.808, 9.105], [4.512, 11.034, 13.731], [13.612, 2.384, 0.951], [3.054, 11.058, 6.615], [12.675, 13.775, 3.365], [5.952, 1.209, 4.816], [3.814, 1.588, 6.615], [3.378, 8.935, 8.527], [11.571, 11.829, 5.012], [7.973, 13.807, 11.17], [12.171, 1.744, 9.812], [3.497, 0.149, 1.402], [12.203, 7.679, 4.634]]}}, "structure_relaxed_by_dft": {"cubic_cell_side_angstrom": 14.053, "positions_angstrom": {"As": [[13.658, 11.834, 0.413], [1.97, 0.787, 4.683], [8.769, 5.255, 11.364], [13.094, 9.897, 7.169], [11.441, 12.532, 1.299], [11.818, 4.042, 10.117], [8.373, 6.918, 2.18], [9.59, 4.483, 9.093]], "Ge": [[8.87, 13.272, 13.376], [4.581, 5.118, 13.076], [13.801, 5.976, 12.951], [1.548, 12.656, 7.87], [3.983, 4.846, 9.255], [0.966, 3.948, 11.694], [1.548, 3.972, 1.223], [8.314, 2.092, 0.736], [10.973, 5.356, 3.777], [7.278, 10.401, 8.6], [13.072, 9.219, 12.617], [4.575, 2.326, 2.348], [4.453, 12.522, 10.2], [8.361, 2.579, 4.899], [12.041, 6.591, 7.154], [5.025, 6.973, 0.812], [9.382, 9.876, 11.103]], "Se": [[2.887, 3.212, 13.26], [9.954, 6.782, 8.384], [0.776, 7.902, 11.774], [13.922, 11.342, 8.903], [13.322, 9.505, 0.951], [2.657, 13.957, 9.494], [2.876, 3.787, 3.201], [5.868, 12.357, 8.291], [13.252, 11.542, 12.105], [13.59, 7.906, 8.393], [10.508, 5.919, 1.507], [6.317, 3.532, 1.301], [7.104, 9.277, 10.692], [1.299, 6.25, 0.831], [0.43, 0.059, 6.365], [7.328, 13.855, 0.999], [10.97, 0.32, 13.864], [4.542, 5.616, 7.086]], "Te": [[10.947, 7.879, 11.784], [4.107, 6.698, 11.039], [3.577, 10.435, 11.434], [8.648, 5.176, 5.172], [6.046, 3.269, 9.273], [9.466, 10.767, 13.544], [6.612, 3.534, 11.969], [12.978, 3.657, 4.064], [10.567, 3.777, 12.47], [9.78, 1.754, 2.986], [3.118, 7.748, 4.211], [3.074, 12.803, 3.343], [5.445, 14.05, 12.055], [0.822, 10.16, 5.169], [8.854, 12.744, 5.55], [9.061, 8.682, 5.499], [3.371, 9.007, 0.745], [8.902, 1.026, 6.977], [8.768, 9.438, 2.862], [7.395, 7.352, 13.837], [5.395, 6.382, 3.329], [12.614, 4.126, 7.063], [2.214, 5.89, 6.029], [6.497, 8.956, 6.587], [9.797, 11.12, 8.832], [13.818, 1.562, 12.002], [1.66, 3.76, 9.131], [4.898, 11.09, 13.93], [13.298, 2.808, 1.282], [3.133, 10.9, 6.61], [12.705, 13.646, 3.322], [5.88, 1.179, 4.383], [3.94, 1.407, 6.343], [3.238, 9.119, 8.644], [11.474, 11.923, 5.038], [7.984, 0.031, 11.049], [12.401, 1.475, 9.672], [3.227, 0.405, 1.162], [12.08, 7.564, 4.725]]}}, "run_times": ["a learned potential's quench at 0.5 K/ps in LAMMPS, 4 melts to a run, 4 runs (399 to 401 atoms): 6,162 to 6,342 s each on 4 vCPUs (AMD EPYC).", "a learned potential's quench of 6 small cells in LAMMPS (82 atoms): 217 s on 4 vCPUs (AMD EPYC).", "r²SCAN-D3 relaxation, 6 runs (79 to 82 atoms): 153 to 614 s each on 16 vCPUs (Intel Xeon).", "r²SCAN-D3 single point, 6 runs (79 to 82 atoms): 12 to 32 s each on 16 vCPUs (Intel Xeon).", "HSE06 single point, 6 runs (79 to 82 atoms): 40 to 104 s each on 16 vCPUs (AMD EPYC, Intel Xeon)."]}